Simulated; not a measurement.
{"property": "nucleation of a metal on a surface: a small cluster, flat against heaped", "metal": "Ir", "atoms": 3, "substrate": "bare TiN(111), ending in Ti", "series": ["Ir clusters on bare TiN(111), ending in Ti, by the number of atoms", "Clusters of 3 atoms on bare TiN(111), ending in Ti, by the metal", "Clusters of 3 Ir atoms, by the substrate"], "slab": "The slab was cut from the bulk crystal, with 7 atomic layers, of which 4 are Ti. The lowest 3 are held at the bulk's places. A held layer of O covers its back. Its cell has 96 atoms. This slab's lowest state is magnetic in r²SCAN+rVV10, and more weakly so in RPBE, which wasn't checked against a measurement.", "method": "Plane-wave PAW DFT, with a dipole correction, a 3×3 k-mesh and 0.15 eV of Gaussian smearing, from which the energies are extrapolated to none. PBEsol (cutoff 510 eV) chose the structures. r²SCAN+rVV10 (570 eV) and RPBE (510 eV) relaxed those again wherever they give a value, with no wider search. All are on r²SCAN+rVV10's lattice. In the DFT code each final energy had a search for lower electronic states with collinear spins, which doesn't try every magnetic order. There is no spin–orbit, zero-point or thermal term, and no vibrations were calculated. The free atom is in each method's lowest state, which needn't be the real atom's.", "search": "The learned potentials PET-MAD-S v1.6.0 and PET-OMat-S v1.0.0 (with D3) and a third one relaxed 370 random, grown and altered starts, and any that split or came within 4.3 Å of its periodic image was dropped. PBEsol at 450 eV on a 2×2 k-mesh shifted off Γ began to relax 10 of their low structures, and went on with 2, of which 1 had the full settings. A potential also chose some of the relaxations' steps, but every structure here ends on DFT's own forces (at most 0.06 eV/Å, or 0.08 in the other relaxed methods).", "definitions": "A cluster is heaped if an atom sits on top of others, or stands over 1.2 Å above one and clearly further from the slab, so an upright one counts. Any other is called flat, and can be tilted, puckered or even three-dimensional. Either may be a saddle. One under which a bond of the slab has parted counts apart, as reacted. Reactions, alloying and defects weren't searched for. But for their difference, the energies are of the lower of flat and heaped, and a positive binding is a gain.", "known_errors": "This method missed our own marks against measurements. In r²SCAN+rVV10, dimers' binding on metals had a median error of 47% (0.09 eV; always guessing the measured median gives 34%), too strong in 6 of 14, with the right sign in 10 of 11 changes over 0.1 eV. Lone atoms' binding, nearly all on metals, had a median error of 26% (0.53 eV; always guessing the measured median gives 15%), too strong in 21 of 26, with the right sign in 48 of 62 changes over 0.1 eV. Whether the flat cluster of six is the lower gave the observed wetting in 50 of 59 pairs, and wrongly said 'wets' in 9 and 'does not wet' in 0, while guessing that metals alone are wetted gets 50. No nitride, silica or passivated face was among these. A search of twice the effort from another seed, on 25 random pairs of this sort, ended over 0.1 eV lower for 8 of 129 structures and as much higher for 1 (by at most 1.2 eV, or 11% of that one's binding against free atoms). It found 6 forms that the first hadn't, and missed 3. With a denser mesh (and a metal one layer thicker) or a wider sheet, the binding per atom of 12 clusters of four against free atoms moved by at most 0.09 eV (2%). Heaped less flat moved by at most 0.11 eV (10% of its mean size), but for one case whose new search missed the lowest heap, by 2.0 eV.", "doubts": ["Some of these results are doubtful; see the notes after them."], "energies_eV": {"binding per atom, against lone adatoms": {"PBEsol": 0.04, "r²SCAN+rVV10": 0.1, "RPBE": -0.01}, "binding of the last atom, against a lone adatom": {"PBEsol": 0.18, "r²SCAN+rVV10": 0.24, "RPBE": 0.09}, "energy per atom over the bulk metal": {"PBEsol": -0.33, "r²SCAN+rVV10": -0.39, "RPBE": -0.69}, "binding per atom, against free atoms": {"PBEsol": 8.7, "r²SCAN+rVV10": 7.96, "RPBE": 7.22}}, "agreement_on_the_sign": {"binding per atom, against lone adatoms": "too close to tell, as a value is within 0.04 eV of zero"}, "forms_not_found": {"heaped": "Of the heaped structures that PBEsol followed, 1 became flat."}, "structures_in_PBEsol": {"surface_cell_ang": [[10.35, 0.0], [-5.17, 8.96]], "flat": {"shape": "a line", "raised_atoms": 0, "distances_between_neighbours_ang": [2.81, 2.81], "each_atom's_nearest_in_the_slab_ang": ["Ti 2.39, Ti 2.49, Ti 2.49", "Ti 2.37, Ti 2.42, Ti 2.53", "Ti 2.37, Ti 2.42, Ti 2.54"], "heights_over_the_clean_slab's_highest_atom_but_H_ang": [1.83, 1.81, 1.81], "largest_move_of_a_slab_atom_but_H_ang": 0.13, "bader_charge_e": -3.2, "atoms'_Hirshfeld_moments_muB": [0.0, 0.0, 0.0], "moment_of_the_cell_muB": 0.0, "work_function_eV": 4.39, "binding_within_the_cluster_lifted_off_and_frozen_eV": 6.0, "binding_of_that_frozen_cluster_to_the_slab_eV": 20.11, "distance_to_its_periodic_image_ang": 6.2, "atoms_from_its_middle_ang": ["Ir -0.03 0.06 0.01", "Ir -2.42 -1.43 -0.01", "Ir 2.45 1.38 -0.01"], "nearest_slab_atoms_ang": ["Ti -1.79 -2.87 -1.78", "Ti 3.38 0.12 -1.78", "Ti 0.78 -1.34 -1.74", "Ti 0.84 1.52 -1.81", "Ti -1.73 0.04 -1.81", "Ti -4.26 -1.42 -1.75", "Ti 3.36 2.98 -1.75", "N 1.68 0.07 -2.96", "N -0.90 -1.43 -2.96"]}}, "lone_adatom": {"binding_against_the_free_atom_eV": {"PBEsol": 8.66, "r²SCAN+rVV10": 7.86, "RPBE": 7.23}, "in_PBEsol": {"each_atom's_nearest_in_the_slab_ang": ["Ti 2.41, Ti 2.41, Ti 2.41"], "heights_over_the_clean_slab's_highest_atom_but_H_ang": [1.8], "largest_move_of_a_slab_atom_but_H_ang": 0.09, "bader_charge_e": -1.21, "atoms'_Hirshfeld_moments_muB": [0.0], "moment_of_the_cell_muB": 2.6, "work_function_eV": 4.46}}, "free_atom's_unpaired_electrons": {"PBEsol": 3.0, "r²SCAN+rVV10": 3.0, "RPBE": 3.0}, "bulk_metal_cohesive_energy_eV": {"PBEsol": 8.38, "r²SCAN+rVV10": 7.58, "RPBE": 6.53}, "clean_slab_in_PBEsol": {"work_function_eV": 4.6}, "other_runs": "Those of the lone adatom, the clean slab and the other references are in this pair's record of two atoms, and each smaller cluster's in its own.", "notes_on_the_results": {"doubts": ["Under the lone adatom, the slab's own moment changed by -5 μB in PBEsol.", "Under the flat cluster of 2, the slab's own moment changed by -7 μB in PBEsol.", "Under the flat cluster, the slab's own moment changed by -7 μB in PBEsol.", "The program questioned the state or energy of the lone adatom in PBEsol (unconfirmed_state) and the lone adatom in r²SCAN+rVV10 (unconfirmed_state).", "The clean slab is magnetic in PBEsol, r²SCAN+rVV10 and RPBE, which may be an artefact, and the energies there include whatever of that magnetism the metal quenches."]}, "run_times": ["relaxations with a learned potential, and not DFT, 3 runs (99 atoms): 1 to 15 s each on one shared H100.", "search for a cluster's structures on the learned potential PET-MAD-S v1.6.0 (99 atoms): 278 s on 8 vCPUs (AMD EPYC).", "search for a cluster's structures on the learned potential PET-OMat-S v1.0.0 (99 atoms): 382 s on 8 vCPUs (AMD EPYC).", "PBEsol points of a first look at a cluster, in the DFT code, 5 runs (99 atoms): 214 to 324 s each on 16 vCPUs (AMD EPYC).", "PBEsol points of a first look at a cluster (first steps chosen on PET-MAD-S v1.6.0, corrected to them), in the DFT code (99 atoms): 215 s on 16 vCPUs (AMD EPYC).", "PBEsol points of a first look at a cluster (first steps chosen on PET-OMat-S v1.0.0, corrected to them), in the DFT code, 4 runs (99 atoms): 214 to 298 s each on 16 vCPUs (AMD EPYC).", "PBEsol points that relax a cluster, in the DFT code (99 atoms): 101 s on 16 vCPUs (AMD EPYC).", "PBEsol points that relax a cluster, with the search for lower states (first steps chosen on PET-OMat-S v1.0.0, corrected to them), in the DFT code (99 atoms): 410 s on 32 vCPUs (AMD EPYC).", "r²SCAN+rVV10 points that relax a cluster, with the search for lower states (first steps chosen on PET-OMat-S v1.0.0, corrected to them), in the DFT code (99 atoms): 1,250 s on 32 vCPUs (AMD EPYC).", "RPBE points that relax a cluster, with the search for lower states (first steps chosen on PET-OMat-S v1.0.0, corrected to them), in the DFT code (99 atoms): 619 s on 32 vCPUs (Intel Xeon).", "PBEsol single points of a cluster lifted off its slab, with the search for lower states, in the DFT code (3 atoms): 100 s on 8 vCPUs (AMD EPYC)."]}